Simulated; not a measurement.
{"material": "Pnnm RuSb₂(010) on F-43m InAs(110)", "family": "junctions of semiconductors and insulators", "design": {"substrate": "InAs", "film": "RuSb2", "fit": 1}, "method": "One abrupt interface between two stoichiometric slabs in vacuum, at 0 K, with the film strained to the substrate. Indices are on the axes of each space group's standard setting. Each crystal was relaxed beforehand in r²SCAN+rVV10 in VASP. The learned potential PET-MAD ranked its faces and endings, and with D3 chose the arrangement, and but for magnetic metals and some other magnets set the film's thinning and inner displacements and each slab's far face, which DFT holds as they are. r²SCAN+rVV10 in our DFT code (PAW, 480 eV, dipole correction) relaxed up to 6 Å on each side of the interface, and the same atoms of each slab alone, for up to three pairs of endings. The values are those of the pair with the highest work of separation less the cost of its two cuts, which is the potential's less what the bare slabs gain in DFT. Band edges are those of the unstrained bulk crystals in HSE06, plus any spin–orbit shift from r²SCAN in VASP, lined up by the atoms' potentials in each slab's middle, and followed to the interface along any field there.", "check_against_measurements": {"summary": "The valence offsets were compared with published measurements on 103 pairs, whatever face was measured, and the conduction offsets on 40, many of them derived from measured gaps. They were 0.91 and 0.93 eV off (root mean square). Half of the valence offsets were within 0.38 eV, but 19 missed by over 1 eV, and the worst by 3.9 eV. Sorted afterwards, those with a face that is said to be made neutral by a partly filled plane, or with a warning of a field, did no better than predicting no change, and those with a gap of over 6 eV were about 1.2 eV off. The work and the dipole are unchecked. About a fifth of the library was added after this comparison: most of its magnets, ordered alloys and semimetals, every crystal of over 24 atoms, and those with Pr, Nd or a noble gas.", "properties": {"valence offset": {"bar": "missed, with a mean error in a change of 0.92 eV, against a bar of 0.35 and 1.76 for predicting no change", "least_change_taken_as_resolved": "0.95 eV"}, "conduction offset": {"bar": "missed, with a mean error in a change of 0.70 eV, against a bar of 0.35 and 1.42 for predicting no change", "least_change_taken_as_resolved": "0.95 eV"}}}, "known_limit": "Our DFT code often warns that a k-mesh, which is shifted off Γ, lacks the crystal's symmetry. For 107 bulk crystals with that warning, the HSE06 gaps were within 0.1 eV of VASP's. Its effect on the slabs is untested.", "warnings": ["Nothing tests how far the two crystals would react in time, or whether this interface could be grown. Other faces, endings or oxygen contents can give very different values."], "caution": "Some of these results are doubtful; see the notes after them.", "substrate": {"formula": "InAs", "space_group": "F-43m", "lattice_lengths_A": [6.088, 6.088, 6.088], "face": "(110)", "cells_in_the_ending": 1, "outer_planes_before_relaxing": "InAs, InAs at 2.2 Å", "on_the_relaxed_bare_face": "each element's outermost atom lies at a depth of 0.0 Å for As and 0.7 Å for In", "hse06_gap_eV": 0.29, "r2scan_rvv10_gap_without_spin_orbit_coupling_eV": 0.12, "spin_orbit_coupling_included": true, "bare_ionisation_energy_eV": 5.13, "bare_electron_affinity_eV": 4.84}, "film": {"formula": "RuSb2", "space_group": "Pnnm", "lattice_lengths_A": [5.96, 6.696, 3.201], "face": "(010)", "cells_in_the_ending": 1, "outer_planes_before_relaxing": "Sb, Ru at 0.9 Å, Sb at 1.9 Å", "on_the_relaxed_bare_face": "each element's outermost atom lies at a depth of 0.0 Å for Sb and 1.1 Å for Ru", "note": "The lattice lengths are the unstrained crystal's, and the bare levels the strained film's.", "hse06_gap_eV": 0.52, "r2scan_rvv10_gap_without_spin_orbit_coupling_eV": 0.17, "spin_orbit_coupling_included": true, "bare_ionisation_energy_eV": 5.33, "bare_electron_affinity_eV": 4.81}, "fit": "4 cells of RuSb₂(010) on 3 of InAs(110), with [100] along [001], in 78.6 Å² and 150 atoms; the film is strained by +2.1% and +0.9% in the plane and −0.8% along its normal", "values": {"valence_offset_eV": -0.18, "conduction_offset_eV": 0.05, "work_of_separation_J_per_m2": 1.21, "shortest_distance_across_A": 2.59, "interface_dipole_eV": 0.02, "alignment": "between types I and II, as the two conduction edges are nearly level"}, "standard_errors": {}, "definitions": {"valence_offset_eV": "The film's valence edge less the substrate's.", "conduction_offset_eV": "The film's conduction edge less the substrate's.", "work_of_separation_J_per_m2": "The energy to part the interface into two relaxed slabs, with the film still strained.", "shortest_distance_across_A": "The shortest distance between an atom of the substrate and one of the film.", "interface_dipole_eV": "How far joining raises the film's levels against the substrate's, from where a common vacuum level puts them."}, "search": ["the learned potential PET-MAD, with D3's dispersion, relaxed 32 placings, and has a work of separation of 1.28 J/m² for this one", "InAs ends, before relaxing and in one cell of its face, in InAs, InAs at 2.2 Å", "RuSb₂ ends, before relaxing and in one cell of its face, in Sb, Ru at 0.9 Å, Sb at 1.9 Å"], "other_endings": [], "bonding": "shortest distance across 2.59 Å (Ru–As, the film's atom first); contacts within 1.17 times their covalent radii and 0.7 Å of both atoms' shortest: Ru–As 3.8 per nm² at 2.59–2.70 Å, Sb–In 5.1 per nm² at 2.85–3.20 Å", "structure": {"cell_A": [[0.0, 6.088, 0.0], [-12.914, 0.0, 0.0], [0.0, 0.0, 60.48]], "symbols": "In As In As In As In As In As In As In As In As In As In As In As In As In As In As In As In As In As In As In As In As In As In As In As In As In As In As In As In As In As In As In As In As In As Sb Ru Sb Sb Ru Sb Sb Ru Sb Sb Ru Sb Sb Ru Sb Sb Ru Sb Sb Ru Sb Sb Ru Sb Sb Ru Sb Sb Ru Sb Sb Ru Sb Sb Ru Sb Sb Ru Sb Sb Ru Sb Sb Ru Sb Sb Ru Sb Sb Ru Sb Sb Ru Sb Sb Ru Sb Sb Ru Sb Sb Ru Sb Sb Ru Sb Sb Ru Sb Sb Ru Sb Sb Ru Sb Sb Ru Sb Sb Ru Sb Sb Ru Sb", "substrate_atoms": 66, "positions_from_the_learned_potential_A": [[-8.61, 0.43, 8.33], [-6.45, 1.72, 7.6], [-6.45, 3.03, 9.91], [-8.6, 4.55, 10.04], [-8.61, 0.02, 12.19], [-6.45, 1.55, 12.13], [-6.46, 3.04, 14.3], [-8.61, 4.57, 14.3], [-4.3, 6.09, 16.46], [-6.46, 1.52, 16.46], [-6.46, 3.04, 18.61], [-4.3, 4.57, 18.61], [-8.61, 0.0, 20.76], [-6.46, 1.52, 20.76], [-6.46, 3.04, 22.91], [-8.61, 4.57, 22.91], [-8.62, 0.02, 25.04], [-6.5, 1.58, 25.14], [-6.47, 3.07, 27.35], [-8.62, 4.62, 27.23], [-8.61, 0.23, 29.25], [-6.26, 1.6, 29.59], [-4.3, 0.43, 8.33], [-2.15, 1.72, 7.6], [-2.14, 3.03, 9.91], [-4.3, 4.55, 10.04], [-4.3, 0.02, 12.19], [-2.15, 1.55, 12.13], [-2.15, 3.04, 14.3], [-4.3, 4.57, 14.3], [-0.0, 6.09, 16.46], [-2.15, 1.52, 16.46], [-2.15, 3.04, 18.61], [-0.0, 4.57, 18.61], [-4.3, 0.0, 20.76], [-2.15, 1.52, 20.76], [-2.15, 3.04, 22.91], [-4.3, 4.57, 22.91], [-4.34, 0.07, 24.98], [-2.16, 1.53, 25.08], [-2.17, 3.02, 27.26], [-4.31, 4.51, 27.0], [-4.22, 0.03, 29.0], [-2.16, 1.59, 29.51], [-12.91, 0.43, 8.33], [-10.76, 1.72, 7.6], [-10.75, 3.03, 9.91], [-12.91, 4.55, 10.04], [-12.91, 0.02, 12.19], [-10.76, 1.55, 12.13], [-10.76, 3.04, 14.3], [0.0, 4.57, 14.3], [-8.61, 6.09, 16.46], [-10.76, 1.52, 16.46], [-10.76, 3.04, 18.61], [-8.61, 4.57, 18.61], [0.0, 0.0, 20.76], [-10.76, 1.52, 20.76], [-10.76, 3.04, 22.91], [0.0, 4.57, 22.91], [-12.89, 0.07, 24.98], [-10.74, 1.58, 25.14], [-10.77, 3.08, 27.36], [-0.02, 4.5, 27.0], [-0.11, 0.05, 28.97], [-10.98, 1.6, 29.6], [-3.84, 0.54, 52.88], [-2.22, 2.33, 51.79], [-3.83, 4.32, 51.04], [-2.22, 1.28, 49.49], [-3.84, 5.45, 48.6], [-2.22, 3.54, 47.67], [-3.83, 0.5, 46.21], [-2.22, 2.42, 45.28], [-3.83, 4.34, 44.35], [-2.22, 1.29, 42.88], [-3.83, 5.46, 41.95], [-2.22, 3.54, 41.02], [-3.83, 0.5, 39.56], [-2.22, 2.42, 38.63], [-3.83, 4.34, 37.7], [-2.22, 1.29, 36.24], [-3.83, 5.48, 35.28], [-2.21, 3.54, 34.35], [-3.85, 0.56, 32.86], [-2.15, 2.46, 31.91], [-3.9, 4.28, 31.16], [-7.06, 0.54, 52.88], [-5.45, 2.33, 51.79], [-7.06, 4.32, 51.04], [-5.45, 1.28, 49.49], [-7.07, 5.45, 48.6], [-5.45, 3.54, 47.67], [-7.06, 0.5, 46.21], [-5.45, 2.42, 45.28], [-7.06, 4.34, 44.35], [-5.45, 1.29, 42.88], [-7.06, 5.46, 41.95], [-5.45, 3.54, 41.02], [-7.06, 0.5, 39.56], [-5.45, 2.42, 38.63], [-7.06, 4.34, 37.7], [-5.45, 1.29, 36.24], [-7.06, 5.46, 35.33], [-5.45, 3.54, 34.37], [-7.09, 0.54, 32.98], [-5.64, 2.47, 31.95], [-7.17, 4.42, 31.17], [-10.29, 0.54, 52.88], [-8.68, 2.33, 51.79], [-10.29, 4.32, 51.04], [-8.68, 1.28, 49.49], [-10.29, 5.45, 48.6], [-8.68, 3.54, 47.67], [-10.29, 0.5, 46.21], [-8.68, 2.42, 45.28], [-10.29, 4.34, 44.35], [-8.68, 1.29, 42.88], [-10.29, 5.46, 41.95], [-8.68, 3.54, 41.02], [-10.29, 0.5, 39.56], [-8.68, 2.42, 38.63], [-10.29, 4.34, 37.7], [-8.68, 1.29, 36.24], [-10.3, 5.46, 35.33], [-8.68, 3.55, 34.44], [-10.27, 0.53, 32.98], [-8.7, 2.5, 32.14], [-10.22, 4.41, 31.15], [-0.61, 0.54, 52.88], [-11.9, 2.33, 51.79], [-0.6, 4.32, 51.04], [-11.91, 1.28, 49.49], [-0.61, 5.45, 48.6], [-11.9, 3.54, 47.67], [-0.61, 0.5, 46.21], [-11.91, 2.42, 45.28], [-0.61, 4.34, 44.35], [-11.91, 1.29, 42.88], [-0.61, 5.46, 41.95], [-11.9, 3.54, 41.02], [-0.61, 0.5, 39.56], [-11.91, 2.42, 38.63], [-0.61, 4.34, 37.7], [-11.91, 1.29, 36.24], [-0.6, 5.47, 35.29], [-11.91, 3.53, 34.38], [-0.56, 0.54, 32.88], [-11.77, 2.45, 31.97], [-0.51, 4.33, 31.14]], "relaxed_positions_A": [[-8.61, 0.43, 8.33], [-6.45, 1.72, 7.6], [-6.45, 3.03, 9.91], [-8.6, 4.55, 10.04], [-8.61, 0.02, 12.19], [-6.45, 1.55, 12.13], [-6.46, 3.04, 14.3], [-8.61, 4.57, 14.3], [-4.3, 6.09, 16.46], [-6.46, 1.52, 16.46], [-6.46, 3.04, 18.61], [-4.3, 4.57, 18.61], [-8.61, 0.0, 20.76], [-6.46, 1.52, 20.76], [-6.46, 3.04, 22.91], [-8.61, 4.57, 22.91], [-8.62, 0.02, 25.04], [-6.49, 1.59, 25.14], [-6.46, 3.08, 27.39], [-8.61, 4.63, 27.23], [-8.59, 0.24, 29.26], [-6.26, 1.6, 29.62], [-4.3, 0.43, 8.33], [-2.15, 1.72, 7.6], [-2.14, 3.03, 9.91], [-4.3, 4.55, 10.04], [-4.3, 0.02, 12.19], [-2.15, 1.55, 12.13], [-2.15, 3.04, 14.3], [-4.3, 4.57, 14.3], [0.0, 6.09, 16.46], [-2.15, 1.52, 16.46], [-2.15, 3.04, 18.61], [0.0, 4.57, 18.61], [-4.3, 0.0, 20.76], [-2.15, 1.52, 20.76], [-2.15, 3.04, 22.91], [-4.3, 4.57, 22.91], [-4.34, 0.08, 24.98], [-2.15, 1.53, 25.09], [-2.15, 3.01, 27.3], [-4.29, 4.51, 27.0], [-4.21, 0.03, 29.0], [-2.17, 1.59, 29.54], [-12.91, 0.43, 8.33], [-10.76, 1.72, 7.6], [-10.75, 3.03, 9.91], [-12.91, 4.55, 10.04], [-12.91, 0.02, 12.19], [-10.76, 1.55, 12.13], [-10.76, 3.04, 14.3], [0.0, 4.57, 14.3], [-8.61, 6.09, 16.46], [-10.76, 1.52, 16.46], [-10.76, 3.04, 18.61], [-8.61, 4.57, 18.61], [0.0, 0.0, 20.76], [-10.76, 1.52, 20.76], [-10.76, 3.04, 22.91], [0.0, 4.57, 22.91], [-12.88, 0.07, 24.98], [-10.73, 1.59, 25.15], [-10.76, 3.08, 27.41], [-0.01, 4.52, 27.02], [-0.1, 0.04, 29.02], [-10.95, 1.59, 29.64], [-3.83, 0.51, 52.94], [-2.22, 2.3, 51.85], [-3.83, 4.28, 51.1], [-2.22, 1.25, 49.55], [-3.84, 5.42, 48.66], [-2.22, 3.51, 47.73], [-3.83, 0.46, 46.27], [-2.22, 2.38, 45.34], [-3.83, 4.3, 44.41], [-2.22, 1.26, 42.94], [-3.83, 5.43, 42.01], [-2.22, 3.51, 41.08], [-3.83, 0.46, 39.62], [-2.22, 2.38, 38.69], [-3.83, 4.3, 37.76], [-2.22, 1.26, 36.3], [-3.83, 5.44, 35.36], [-2.22, 3.51, 34.41], [-3.85, 0.51, 32.95], [-2.21, 2.45, 31.98], [-3.9, 4.32, 31.18], [-7.06, 0.51, 52.94], [-5.45, 2.3, 51.85], [-7.06, 4.28, 51.1], [-5.45, 1.25, 49.55], [-7.06, 5.42, 48.66], [-5.45, 3.51, 47.73], [-7.06, 0.46, 46.27], [-5.45, 2.38, 45.34], [-7.06, 4.3, 44.41], [-5.45, 1.26, 42.94], [-7.06, 5.43, 42.01], [-5.45, 3.51, 41.08], [-7.06, 0.46, 39.62], [-5.45, 2.38, 38.69], [-7.06, 4.3, 37.76], [-5.45, 1.26, 36.3], [-7.05, 5.43, 35.38], [-5.44, 3.51, 34.43], [-7.07, 0.46, 33.0], [-5.56, 2.44, 32.05], [-7.14, 4.33, 31.15], [-10.29, 0.51, 52.94], [-8.67, 2.3, 51.85], [-10.29, 4.28, 51.1], [-8.68, 1.25, 49.55], [-10.29, 5.42, 48.66], [-8.67, 3.51, 47.73], [-10.29, 0.46, 46.27], [-8.68, 2.38, 45.34], [-10.29, 4.3, 44.41], [-8.67, 1.26, 42.94], [-10.29, 5.43, 42.01], [-8.67, 3.51, 41.08], [-10.29, 0.46, 39.62], [-8.68, 2.38, 38.69], [-10.29, 4.3, 37.76], [-8.67, 1.26, 36.3], [-10.3, 5.42, 35.38], [-8.67, 3.52, 34.48], [-10.28, 0.44, 33.0], [-8.68, 2.43, 32.19], [-10.23, 4.32, 31.12], [-0.6, 0.51, 52.94], [-11.9, 2.3, 51.85], [-0.6, 4.28, 51.1], [-11.91, 1.25, 49.55], [-0.61, 5.42, 48.66], [-11.9, 3.51, 47.73], [-0.6, 0.46, 46.27], [-11.9, 2.38, 45.34], [-0.6, 4.3, 44.41], [-11.9, 1.26, 42.94], [-0.6, 5.43, 42.01], [-11.9, 3.51, 41.08], [-0.6, 0.46, 39.62], [-11.9, 2.38, 38.69], [-0.6, 4.3, 37.76], [-11.9, 1.26, 36.3], [-0.61, 5.44, 35.36], [-11.91, 3.5, 34.43], [-0.58, 0.51, 32.96], [-11.78, 2.43, 32.07], [-0.52, 4.31, 31.2]], "largest_force_eV_per_A": 0.028}, "notes_on_the_results": {"warnings": ["r²SCAN all but closes InAs's gap, so its edges are less sure."]}, "run_times": ["structure search with the learned potential PET-MAD and D3 (150 atoms): 165 s on 16 vCPUs (AMD EPYC).", "r²SCAN+rVV10 potentials and edges of a bulk crystal in our DFT code, 2 runs (2 to 6 atoms): 4 to 5 s each on 16 vCPUs (AMD EPYC).", "HSE06 band edges of a bulk crystal in our DFT code, 2 runs (2 to 6 atoms): 6 to 38 s each on 16 vCPUs (AMD EPYC, Intel Xeon).", "r²SCAN+rVV10 relaxation of a slab in our DFT code, 3 runs (66 to 150 atoms): 69 to 2,467 s each on 16 vCPUs (AMD EPYC, Intel Xeon).", "r²SCAN+rVV10 single point of a slab in our DFT code, 3 runs (66 to 150 atoms): 53 to 261 s each on 16 vCPUs (AMD EPYC, Intel Xeon)."]}